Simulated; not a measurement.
{"formula": "Fr2NaCmCl6", "space_group": "Fm-3m", "property": "effective masses", "method": {"name": "r²SCAN+rVV10 without spin–orbit coupling or phonons, as the bare bands' conductivity masses, averaged over each edge's carriers at 300 K", "program": "The DFT code and BoltzTraP2 26.3.1"}, "notes": ["The distance to the next band is the least at one k-point, among the states within 0.1 eV of the edge.", "A density-of-states mass is that of one band with both spins which would hold as many carriers.", "Spin–orbit coupling splits a degenerate valence top, and in our tests on nine cubic crystals made the holes' density-of-states mass 1.8 times lighter.", "The moments are held in their order, which a real crystal may have lost at 300 K. Another order, even of nearly the same energy, can halve or double a heavy mass.", "Values are capped at 50 mₑ. A heavier mass is only rough, and the interpolation's noise can make it far too light.", "In reality an actinide's 5f bands are much changed by spin–orbit coupling and by correlation, which are left out, so the figures for any edge that is made of them are only a rough guide.", "The remaining notes are on the crystal's structure and ground state.", "Nearly all the compounds of Cm and Fr from which the hull is built are copies of like elements' compounds, so a missing competing phase is likelier than usual.", "The gap of a halide in r²SCAN+rVV10 is typically 25 to 35% too narrow, by our tests.", "With spin–orbit coupling a gap in r²SCAN+rVV10 is usually too narrow, so it needn't be nearer the real one than the gap without.", "r²SCAN+rVV10 can choose the wrong magnetic order, or give one to a crystal that really has none."], "caution": "Some of these results are doubtful; see the notes after them.", "values": {"electron_mass_mₑ": "over 50", "electron_density_of_states_mass_mₑ": 18, "effective_density_of_conduction_states_at_300_K_per_cm3": 1.9e+21, "conduction_bottom_at": "Γ", "distance_to_the_next_conduction_band_of_its_spin_eV": 0.14, "distance_to_the_conduction_bottom_of_the_other_spin_eV": 1.07, "hole_mass_mₑ": 4.1, "hole_density_of_states_mass_mₑ": 6.1, "effective_density_of_valence_states_at_300_K_per_cm3": 3.8e+20, "valence_top_at": "Γ", "distance_to_the_next_valence_band_of_its_spin_eV": 0.0, "distance_to_the_valence_top_of_the_other_spin_eV": 0.54}, "structure": {"cell": {"a": 10.805}, "sites": [["Fr", "8c", 0.25, 0.25, 0.25], ["Na", "4a", 0, 0, 0], ["Cm", "4b", 0.5, 0.5, 0.5], ["Cl", "24e", 0.2514, 0, 0]], "relaxed_in": "r²SCAN+rVV10", "starting_structure": "a guess, made by putting other elements into another crystal's structure, with its cell estimated from like compounds, by learned potentials and a fit to DFT's volumes"}, "ground_state": {"method": "r²SCAN+rVV10", "program": "dft", "energy_above_hull_meV_per_atom": 0, "magnetic_order": "ferromagnetic", "kind_of_order_is_decided_in_this_method": false}, "notes_on_the_results": {"notes": ["Electrons, whose edge lies at Γ: 660 mₑ in all directions. Their density-of-states mass, that of one band with both spins which would hold as many carriers as all their valleys do, is 18.0 mₑ. At the edge's own wavevector, the next band of its spin lies 0.18 eV higher. Among the states within 0.1 eV of the edge, that vertical distance falls to about 0.14 eV. The other spin's edge lies about 1.07 eV higher.", "Three bands of one spin meet at the valence top, to within 5 meV.", "HSE06 puts a band edge in another valley, so the masses may differ from these.", "HSE06 puts the conduction bottom in the other spin, so the electrons' masses may differ from these.", "The remaining notes are on the crystal's structure and ground state.", "The magnetic order is undecided, since the lowest states are too close to rank with confidence. The spins lie 7.6 Å or more apart and hardly couple, so they would be paramagnetic at all but the lowest temperatures.", "The gap depends on the order: in r²SCAN+rVV10 and on the same k-points, another state, with opposed spins and no net moment, has a gap that is 0.07 eV wider."], "on_the_method": {"known_error": "We have no test on magnets or on bands as narrow as its electrons' and holes', whose masses depend strongly on the functional, and whose real carriers often hop as small polarons."}}, "run_times": {"this_property": ["r²SCAN+rVV10 single point with band energies, 5 runs (10 atoms, 128 k-points, spin-polarised): from 15 s (bands at 73 k-points) to 64 s (bands at 320 k-points) on 16 vCPUs, summing to 3.4 min.", "BoltzTraP2, band interpolation and Boltzmann transport (10 atoms, 11 bands, 145 irreducible k-points): 7 s on 4 vCPUs (AMD EPYC).", "Together these used 55 vCPU-minutes."]}}